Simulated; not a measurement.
{"formula": "ScNi3Al9", "space_group": "R32", "property": "plasma frequency and Fermi velocity", "method": {"name": "r²SCAN", "program": "The DFT code and BoltzTraP2 26.3.1", "known_error": "In our tests on 28 metals, its plasma frequencies missed the measured ones by 13% in the median and were mostly too high, most of all in the magnets Fe and FeSn, at 1.7 and 2.6 times the measured."}, "notes": ["BoltzTraP2 interpolated the bands from 165 irreducible k-points. The sums over the Fermi surface are at 300 K, without spin–orbit coupling. The plasma frequency is Drude's, unscreened. All electrons are taken to have one mean free path λ, which isn't calculated. Correlations that make electrons heavier are left out."], "values": {"plasma_frequency_eV": 3.3, "rms_fermi_velocity_1e5_m_per_s": 6.3, "resistivity_times_mean_free_path_1e-16_ohm_m2": 29.4, "lowest_plasma_frequency_eV": 2.92, "highest_plasma_frequency_eV": 3.48, "resistivity_times_mean_free_path_along_best_axis_1e-16_ohm_m2": 26.5, "resistivity_times_mean_free_path_along_worst_axis_1e-16_ohm_m2": 37.5}, "structure": {"cell": {"a": 7.174, "c": 27.013}, "sites": [["Sc", "6c", 0, 0, 0.1669], ["Ni", "18f", 0, 0.6603, 0.4187], ["Al", "6c", 0, 0, 0.0532], ["Al", "6c", 0, 0, 0.2805], ["Al", "6c", 0, 0, 0.3888], ["Al", "9d", 0.6655, 0, 0], ["Al", "9e", 0.7856, 0, 0.5], ["Al", "18f", 0, 0.3334, 0.4355]], "relaxed_in": "r²SCAN", "starting_structure": "a guess, made by putting other elements into another crystal's structure, and relaxing or resizing it with learned potentials"}, "ground_state": {"method": "r²SCAN", "program": "dft", "energy_above_hull_meV_per_atom": 0, "magnetic_order": "none"}, "notes_on_the_results": {"notes": ["The plasma frequency is 3.48 eV in the ab plane and 2.92 along c, with a root mean square of 3.30. On their own k-mesh, these sums have 0.16 states per eV and atom at the Fermi level.", "The resistivity times λ is 26.5 × 10⁻¹⁶ Ω m² in the ab plane and 37.5 along c, with a harmonic mean of 29.4."]}, "run_times": {"this_property": ["r²SCAN single point with band energies, 5 runs (26 atoms, 196 k-points): from 16 s (bands at 28 k-points) to 90 s (bands at 320 k-points) on 16 vCPUs (AMD EPYC), summing to 4.3 min.", "BoltzTraP2, band interpolation and Boltzmann transport, 3 runs (26 atoms, 7 bands): from 3 s (28 irreducible k-points) to 3 s (165 irreducible k-points) on 4 vCPUs (AMD EPYC), summing to 9 s.", "Together these used 69 vCPU-minutes."]}}